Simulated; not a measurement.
{"material": "Fm-3m TaN(100) on F-43m HfPdSn(100)", "family": "metals on semiconductors and insulators", "design": {"substrate": "HfPdSn", "film": "TaN Fm-3m", "fit": 1}, "method": "One abrupt interface between two stoichiometric slabs in vacuum, at 0 K, with the film strained to the substrate. Indices are on the axes of each space group's standard setting. Each crystal was relaxed beforehand in r²SCAN+rVV10 in VASP. The learned potential PET-MAD ranked its faces and endings, and with D3 chose the arrangement, and but for magnetic metals and some other magnets set the film's thinning and inner displacements and each slab's far face, which DFT holds as they are. r²SCAN+rVV10 in our DFT code (PAW, 480 eV, dipole correction) relaxed up to 6 Å on each side of the interface, and the same atoms of each slab alone, for up to three pairs of endings. The values are those of the pair with the highest work of separation less the cost of its two cuts, which is the potential's less what the bare slabs gain in DFT. Band edges are those of the unstrained bulk crystals in HSE06, plus any spin–orbit shift from r²SCAN in VASP, lined up by the atoms' potentials in each slab's middle, and followed to the interface along any field there.", "check_against_measurements": {"summary": "The barriers were compared with published measurements on 249 pairs, whatever face was measured and with a pair's two barriers related by its measured gap, and were 0.45 eV off for electrons and 0.53 for holes (root mean square), with the largest misses on wide gaps. Their differences between two substrates under one metal beat predicting none, though for electrons only narrowly without the gaps of over 5 eV, but those between two metals on one substrate didn't: they were 0.44 eV off against 0.38, though 70% of those measured at 0.2 eV or more had the right sign. The works were compared with those of 62 pairs, mostly from liquid drops on ceramics or glass and then raised by 28% (the median by which the solid metals' calculated surface energies exceed their liquids' measured surface tensions), and were 0.76 J/m² too high on average, most of all on nitrides, SiC and diamond, and their differences were worse than predicting none (1.04 against 0.54 J/m²). The dipole is unchecked. Where two metals' barriers were calculated to differ by 0.65 eV or more, the measured difference was typically a third of that, so a ranking of metals is the calculation's, and may not hold in real contacts. The 25 electron barriers that were calculated at 0.6 eV or less, with 1.5 eV or more for holes, were 0.5 eV too low on average. About a fifth of the library was added after this comparison: most of its magnets, ordered alloys and semimetals, every crystal of over 24 atoms, and those with Pr, Nd or a noble gas. Eleven electron barriers with those metals, seven of them Cr's, were then 0.77 eV off, or 0.43 without Cr on BN, which was 2.2 eV too low. Three more were stopped unfinished.", "properties": {"electron barrier": {"bar": "missed, with an error in a change of substrate of 0.63 eV, against a bar of 0.40 and 1.31 for predicting no change", "least_change_taken_as_resolved": "0.65 eV"}, "hole barrier": {"bar": "missed, with an error in a change of substrate of 0.80 eV, against a bar of 0.40 and 1.71 for predicting no change", "least_change_taken_as_resolved": "0.8 eV"}}, "failed": {"a barrier's change between two metals on one substrate": "an error of 0.44 eV, against a bar of 0.40 and 0.38 for predicting no change", "work of separation": "an error in a change of 1.04 J/m², against a bar of 0.45 and 0.54 for predicting no change"}}, "known_limit": "Against measurements of liquid metals on crystals with a gap, this method's works of separation did worse than predicting no change. They are those of ideal, clean faces, and can be many times the measured ones, above all on diamond, SiC and nitrides. Our DFT code often warns that a k-mesh, which is shifted off Γ, lacks the crystal's symmetry. For 107 bulk crystals with that warning, the HSE06 gaps were within 0.1 eV of VASP's. Its effect on the slabs is untested.", "warnings": ["Nothing tests how far the two crystals would react in time, or whether this interface could be grown. Other faces, endings or oxygen contents can give very different values."], "caution": "Some of these results are doubtful; see the notes after them.", "substrate": {"formula": "HfPdSn", "space_group": "F-43m", "lattice_lengths_A": [6.301, 6.301, 6.301], "face": "(100)", "cells_in_the_ending": 2, "outer_planes_before_relaxing": "Pd, Hf₂Sn₂ at 1.6 Å", "on_the_relaxed_bare_face": "each element's outermost atom lies at a depth of 0.0 Å for Pd, 1.2 Å for Sn and 1.4 Å for Hf", "hse06_gap_eV": 0.58, "r2scan_rvv10_gap_without_spin_orbit_coupling_eV": 0.48, "spin_orbit_coupling_included": true, "bare_ionisation_energy_eV": 4.43, "bare_electron_affinity_eV": 3.85}, "film": {"formula": "TaN", "space_group": "Fm-3m", "lattice_lengths_A": [4.389, 4.389, 4.389], "face": "(100)", "cells_in_the_ending": 1, "outer_planes_before_relaxing": "TaN, TaN at 2.2 Å", "on_the_relaxed_bare_face": "each element's outermost atom lies at a depth of 0.0 Å for N and 0.3 Å for Ta", "note": "The lattice lengths are the unstrained crystal's, and the bare levels the strained film's.", "bare_work_function_eV": 2.97}, "fit": "4 cells of TaN(100) on 2 of HfPdSn(100), with [01-1] along [001], in 39.7 Å² and 90 atoms; the film is strained by +1.5% and +1.5% in the plane and −0.4% along its normal", "values": {"electron_barrier_eV": 0.14, "hole_barrier_eV": 0.44, "work_of_separation_J_per_m2": 2.03, "shortest_distance_across_A": 2.06, "interface_dipole_eV": -1.02}, "standard_errors": {"electron_barrier_eV": 0.2, "hole_barrier_eV": 0.2, "interface_dipole_eV": 0.2}, "definitions": {"electron_barrier_eV": "The substrate's conduction edge less the Fermi level.", "hole_barrier_eV": "The Fermi level less the substrate's valence edge.", "work_of_separation_J_per_m2": "The energy to part the interface into two relaxed slabs, with the film still strained.", "shortest_distance_across_A": "The shortest distance between an atom of the substrate and one of the film.", "interface_dipole_eV": "How far joining raises the film's levels against the substrate's, from where a common vacuum level puts them.", "standard_errors": "Rough allowances for tied endings, a field in a slab, charge in r²SCAN's bands or a semimetal's gap on the k-mesh. They aren't statistical, and leave out the method's own error."}, "search": ["the learned potential PET-MAD, with D3's dispersion, relaxed 32 placings, and has a work of separation of 2.07 J/m² for this one", "HfPdSn(100) is made neutral by a partly filled outer plane, and ends, before relaxing and in 2 cells of its face, in Pd, Hf₂Sn₂ at 1.6 Å", "TaN ends, before relaxing and in one cell of its face, in TaN, TaN at 2.2 Å"], "other_endings": [], "bonding": "shortest distance across 2.06 Å (N–Pd, the film's atom first); contacts within 1.17 times their covalent radii and 0.7 Å of both atoms' shortest: N–Pd 2.5 per nm² at 2.06 Å, Ta–Sn 5.0 per nm² at 3.18–3.20 Å, Ta–Hf 5.0 per nm² at 3.32–3.35 Å", "structure": {"cell_A": [[4.456, 4.456, 0.0], [-4.456, 4.456, 0.0], [0.0, 0.0, 48.0]], "symbols": "Pd Hf Sn Hf Sn Pd Pd Hf Sn Hf Sn Pd Pd Hf Sn Hf Sn Pd Pd Hf Sn Hf Sn Pd Pd Hf Sn Hf Sn Pd Pd Hf Sn Hf Sn Pd Pd Hf Sn Hf Sn Pd Ta N Ta N Ta N Ta N Ta N Ta N Ta N Ta N Ta N Ta N Ta N Ta N Ta N Ta N Ta N Ta N Ta N Ta N Ta N Ta N Ta N Ta N Ta N Ta N", "substrate_atoms": 42, "positions_from_the_learned_potential_A": [[-2.22, 4.45, 6.78], [4.44, 4.46, 8.15], [2.23, 6.5, 7.93], [0.01, 4.46, 8.16], [2.23, 2.4, 7.93], [0.0, 6.68, 9.67], [0.0, 2.23, 9.67], [2.23, 2.23, 11.22], [-0.0, 4.46, 11.24], [2.23, 6.68, 11.22], [-4.45, 4.46, 11.24], [-2.23, 4.46, 12.79], [2.23, 4.46, 12.79], [0.0, 0.0, 14.37], [-2.23, 2.23, 14.37], [0.0, 4.46, 14.37], [2.23, 2.23, 14.37], [0.0, 6.68, 15.95], [0.0, 2.23, 15.95], [2.23, 2.23, 17.52], [-0.0, 4.46, 17.52], [2.23, 6.68, 17.52], [4.46, 4.46, 17.52], [-2.23, 4.46, 19.1], [2.23, 4.46, 19.1], [0.0, 0.0, 20.67], [-2.23, 2.23, 20.67], [0.0, 4.46, 20.67], [2.23, 2.23, 20.67], [-0.0, 6.68, 22.25], [-0.0, 2.23, 22.25], [-2.22, 6.68, 23.82], [-0.0, 4.45, 23.82], [2.22, 6.68, 23.82], [4.45, 4.46, 23.82], [-2.23, 4.46, 25.38], [2.23, 4.46, 25.39], [0.0, 8.8, 26.95], [2.16, 6.69, 26.97], [-0.01, 4.59, 26.94], [-2.17, 6.69, 26.97], [-0.01, 2.24, 28.3], [-0.14, 2.19, 40.87], [2.1, 6.65, 41.22], [-2.25, 2.26, 38.95], [-0.02, 2.26, 38.73], [-0.12, 2.19, 36.55], [2.1, 6.63, 36.71], [2.34, 6.52, 34.46], [0.13, 2.4, 34.48], [-0.05, 2.09, 32.38], [-2.27, 2.36, 32.21], [2.09, 6.67, 30.06], [-0.02, 2.18, 30.33], [2.09, 4.42, 40.87], [-0.13, 4.42, 41.22], [-0.02, 4.49, 38.95], [2.2, 4.49, 38.73], [2.11, 4.41, 36.55], [-0.13, 4.41, 36.71], [0.12, 4.6, 34.49], [2.36, 4.25, 34.43], [2.17, 4.57, 32.29], [-0.07, 4.3, 32.3], [0.07, 4.53, 30.15], [2.23, 4.41, 30.13], [-2.36, 4.42, 40.87], [4.32, 4.42, 41.22], [-0.02, 0.03, 38.95], [-2.25, 4.49, 38.73], [-2.35, 4.41, 36.55], [4.32, 4.41, 36.71], [0.12, 0.13, 34.49], [-2.09, 4.25, 34.43], [-2.28, 4.57, 32.28], [-0.05, 8.78, 32.27], [-0.07, 8.83, 30.1], [-2.24, 4.41, 30.13], [-0.14, 6.65, 40.87], [2.1, 2.2, 41.22], [2.2, 2.26, 38.95], [-0.02, 6.72, 38.73], [-0.12, 6.64, 36.55], [2.1, 2.18, 36.71], [-2.11, 6.51, 34.46], [0.13, 6.85, 34.41], [-0.05, 6.56, 32.27], [2.16, 2.36, 32.23], [-2.09, 6.55, 30.09], [-0.0, 6.68, 30.04]], "relaxed_positions_A": [[-2.22, 4.45, 6.78], [4.44, 4.46, 8.15], [2.23, 6.5, 7.93], [0.01, 4.46, 8.16], [2.23, 2.4, 7.93], [0.0, 6.68, 9.67], [0.0, 2.23, 9.67], [2.23, 2.23, 11.22], [-0.0, 4.46, 11.24], [2.23, 6.68, 11.22], [-4.45, 4.46, 11.24], [-2.23, 4.46, 12.79], [2.23, 4.46, 12.79], [0.0, 0.0, 14.37], [-2.23, 2.23, 14.37], [0.0, 4.46, 14.37], [2.23, 2.23, 14.37], [0.0, 6.68, 15.95], [0.0, 2.23, 15.95], [2.23, 2.23, 17.52], [0.0, 4.46, 17.52], [2.23, 6.68, 17.52], [4.46, 4.46, 17.52], [-2.23, 4.46, 19.1], [2.23, 4.46, 19.1], [0.0, 0.0, 20.67], [-2.23, 2.23, 20.67], [0.0, 4.46, 20.67], [2.23, 2.23, 20.67], [0.0, 6.68, 22.25], [0.0, 2.23, 22.25], [-2.23, 6.69, 23.84], [-0.0, 4.45, 23.81], [2.23, 6.68, 23.84], [4.45, 4.46, 23.81], [-2.23, 4.46, 25.39], [2.23, 4.46, 25.39], [-0.0, 8.86, 26.93], [2.11, 6.69, 27.03], [-0.01, 4.53, 26.94], [-2.14, 6.69, 27.04], [-0.04, 2.22, 28.37], [-0.07, 2.15, 40.99], [2.16, 6.61, 41.33], [-2.18, 2.22, 39.07], [0.04, 2.22, 38.84], [-0.05, 2.15, 36.66], [2.16, 6.59, 36.82], [2.2, 6.51, 34.59], [-0.03, 2.34, 34.56], [-0.11, 2.06, 32.47], [-2.28, 2.34, 32.37], [2.16, 6.52, 30.22], [0.07, 2.19, 30.43], [2.16, 4.38, 40.99], [-0.06, 4.38, 41.33], [0.04, 4.45, 39.07], [2.27, 4.45, 38.84], [2.18, 4.37, 36.66], [-0.06, 4.37, 36.82], [0.23, 4.56, 34.66], [2.44, 4.28, 34.49], [2.35, 4.51, 32.29], [0.1, 4.32, 32.41], [0.13, 4.52, 30.26], [2.22, 4.31, 30.05], [-2.3, 4.38, 40.99], [4.39, 4.38, 41.33], [0.04, -0.01, 39.07], [-2.18, 4.45, 38.84], [-2.28, 4.37, 36.66], [4.39, 4.37, 36.82], [0.2, 0.08, 34.63], [-2.01, 4.27, 34.57], [-2.1, 4.56, 32.44], [0.17, 8.78, 32.43], [-0.13, 8.87, 30.28], [-2.19, 4.42, 30.33], [-0.07, 6.61, 40.99], [2.16, 2.16, 41.33], [2.27, 2.22, 39.07], [0.04, 6.68, 38.84], [-0.05, 6.6, 36.66], [2.16, 2.14, 36.82], [-2.25, 6.52, 34.57], [-0.02, 6.78, 34.51], [-0.08, 6.58, 32.33], [2.12, 2.31, 32.37], [-2.01, 6.58, 30.22], [0.09, 6.72, 30.07]], "largest_force_eV_per_A": 0.049}, "notes_on_the_results": {"warnings": ["Alone, the slab of HfPdSn has states deep in its gap, as a face that isn't fully reconstructed does. Its bare levels, the dipole and the work may therefore be far from a real surface's, and so may the line-up where the crystals hardly bond.", "The Fermi level has reached r²SCAN's own conduction band, whose carriers hold it back, so the barriers are less sure. The edges are read just behind the relaxed atoms.", "In the joined cell, through much of the slab of TaN, some distances between neighbours have changed by about 0.3 Å beyond any strain, so it may no longer have the structure that is named."]}, "run_times": ["structure search with the learned potential PET-MAD and D3 (90 atoms): 222 s on 16 vCPUs (AMD EPYC).", "r²SCAN+rVV10 potentials and edges of a bulk crystal in our DFT code (3 atoms): 12 s on 16 vCPUs (Intel Xeon).", "HSE06 band edges of a bulk crystal in our DFT code (3 atoms): 8 s on 16 vCPUs (AMD EPYC).", "r²SCAN+rVV10 relaxation of a slab in our DFT code, 5 runs (42 to 90 atoms): 94 to 1,898 s each on 16 vCPUs (Intel Xeon).", "r²SCAN+rVV10 single point of a slab in our DFT code, 3 runs (42 to 90 atoms): 53 to 401 s each on 16 vCPUs (Intel Xeon)."]}